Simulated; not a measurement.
{"property": "nucleation of a metal on a surface: a small cluster, flat against heaped", "metal": "Pd", "atoms": 3, "substrate": "bare TiN(111), ending in Ti", "series": ["Pd clusters on bare TiN(111), ending in Ti, by the number of atoms", "Clusters of 3 atoms on bare TiN(111), ending in Ti, by the metal", "Clusters of 3 Pd atoms, by the substrate"], "slab": "The slab was cut from the bulk crystal, with 7 atomic layers, of which 4 are Ti. The lowest 3 are held at the bulk's places. A held layer of O covers its back. Its cell has 96 atoms. This slab's lowest state is magnetic in r²SCAN+rVV10, and more weakly so in RPBE, which wasn't checked against a measurement.", "method": "Plane-wave PAW DFT, with a dipole correction, a 3×3 k-mesh and 0.15 eV of Gaussian smearing, from which the energies are extrapolated to none. PBEsol (cutoff 510 eV) chose the structures. r²SCAN+rVV10 (570 eV) and RPBE (510 eV) relaxed those again wherever they give a value, with no wider search. All are on r²SCAN+rVV10's lattice. In the DFT code each final energy had a search for lower electronic states with collinear spins, which doesn't try every magnetic order. There is no spin–orbit, zero-point or thermal term, and no vibrations were calculated. The free atom is in each method's lowest state, which needn't be the real atom's.", "search": "The learned potentials PET-MAD-S v1.6.0 and PET-OMat-S v1.0.0 (with D3) and a third one relaxed 370 random, grown and altered starts, and any that split or came within 4.3 Å of its periodic image was dropped. PBEsol at 450 eV on a 2×2 k-mesh shifted off Γ began to relax 9 of their low structures, and went on with 4, of which 2 had the full settings. A potential also chose some of the relaxations' steps, but every structure here ends on DFT's own forces (at most 0.06 eV/Å, or 0.08 in the other relaxed methods).", "definitions": "A cluster is heaped if an atom sits on top of others, or stands over 1.2 Å above one and clearly further from the slab, so an upright one counts. Any other is called flat, and can be tilted, puckered or even three-dimensional. Either may be a saddle. One under which a bond of the slab has parted counts apart, as reacted. Reactions, alloying and defects weren't searched for. But for their difference, the energies are of the lower of flat and heaped, and a positive binding is a gain.", "known_errors": "This method missed our own marks against measurements. In r²SCAN+rVV10, dimers' binding on metals had a median error of 47% (0.09 eV; always guessing the measured median gives 34%), too strong in 6 of 14, with the right sign in 10 of 11 changes over 0.1 eV. Lone atoms' binding, nearly all on metals, had a median error of 26% (0.53 eV; always guessing the measured median gives 15%), too strong in 21 of 26, with the right sign in 48 of 62 changes over 0.1 eV. Whether the flat cluster of six is the lower gave the observed wetting in 50 of 59 pairs, and wrongly said 'wets' in 9 and 'does not wet' in 0, while guessing that metals alone are wetted gets 50. No nitride, silica or passivated face was among these. A search of twice the effort from another seed, on 25 random pairs of this sort, ended over 0.1 eV lower for 8 of 129 structures and as much higher for 1 (by at most 1.2 eV, or 11% of that one's binding against free atoms). It found 6 forms that the first hadn't, and missed 3. With a denser mesh (and a metal one layer thicker) or a wider sheet, the binding per atom of 12 clusters of four against free atoms moved by at most 0.09 eV (2%). Heaped less flat moved by at most 0.11 eV (10% of its mean size), but for one case whose new search missed the lowest heap, by 2.0 eV.", "doubts": ["Bulk Pd is magnetic in r²SCAN+rVV10 and RPBE, which the real metal isn't.", "Some of these results are doubtful; see the notes after them."], "energies_eV": {"binding per atom, against lone adatoms": {"PBEsol": 0.15, "r²SCAN+rVV10": 0.12, "RPBE": 0.07}, "binding of the last atom, against a lone adatom": {"PBEsol": 0.27, "r²SCAN+rVV10": 0.26, "RPBE": 0.13}, "energy per atom over the bulk metal": {"PBEsol": -0.74, "r²SCAN+rVV10": -0.69, "RPBE": -0.97}, "binding per atom, against free atoms": {"PBEsol": 5.18, "r²SCAN+rVV10": 5.13, "RPBE": 4.06}}, "agreement_on_the_sign": {"binding per atom, against lone adatoms": "all 3 methods agree"}, "forms_not_found": {"heaped": "The potentials' search gave no heaped structure, so DFT tried none."}, "structures_in_PBEsol": {"surface_cell_ang": [[10.35, 0.0], [-5.17, 8.96]], "flat": {"shape": "planar", "raised_atoms": 0, "distances_between_neighbours_ang": [2.85, 2.85, 2.85], "each_atom's_nearest_in_the_slab_ang": ["Ti 2.54, Ti 2.54, Ti 2.62", "Ti 2.54, Ti 2.54, Ti 2.62", "Ti 2.54, Ti 2.54, Ti 2.62"], "heights_over_the_clean_slab's_highest_atom_but_H_ang": [1.93, 1.93, 1.93], "largest_move_of_a_slab_atom_but_H_ang": 0.05, "bader_charge_e": -2.45, "atoms'_Hirshfeld_moments_muB": [0.0, 0.0, 0.0], "moment_of_the_cell_muB": 1.7, "work_function_eV": 4.35, "binding_within_the_cluster_lifted_off_and_frozen_eV": 3.4, "binding_of_that_frozen_cluster_to_the_slab_eV": 12.14, "distance_to_its_periodic_image_ang": 8.0, "atoms_from_its_middle_ang": ["Pd 0.82 1.42 0.00", "Pd -1.64 0.00 0.00", "Pd 0.82 -1.42 0.00"], "nearest_slab_atoms_ang": ["Ti 1.70 0.00 -1.91", "Ti -0.85 1.47 -1.91", "Ti -0.85 -1.47 -1.91", "Ti -3.43 0.00 -1.92", "Ti 1.71 -2.97 -1.92", "Ti 1.71 2.97 -1.92"]}}, "lone_adatom": {"binding_against_the_free_atom_eV": {"PBEsol": 5.03, "r²SCAN+rVV10": 5.01, "RPBE": 3.99}, "in_PBEsol": {"each_atom's_nearest_in_the_slab_ang": ["Ti 2.54, Ti 2.54, Ti 2.54"], "heights_over_the_clean_slab's_highest_atom_but_H_ang": [1.9], "largest_move_of_a_slab_atom_but_H_ang": 0.03, "bader_charge_e": -0.96, "atoms'_Hirshfeld_moments_muB": [0.1], "moment_of_the_cell_muB": 4.5, "work_function_eV": 4.45}}, "free_atom's_unpaired_electrons": {"PBEsol": 0.0, "r²SCAN+rVV10": 0.0, "RPBE": 0.0}, "bulk_metal_cohesive_energy_eV": {"PBEsol": 4.44, "r²SCAN+rVV10": 4.44, "RPBE": 3.09}, "clean_slab_in_PBEsol": {"work_function_eV": 4.6}, "other_runs": "Those of the lone adatom, the clean slab and the other references are in this pair's record of two atoms, and each smaller cluster's in its own.", "notes_on_the_results": {"doubts": ["Under the flat cluster of 2, the slab's own moment changed by -5 μB in PBEsol.", "Under the flat cluster, the slab's own moment changed by -6 μB in PBEsol.", "The program questioned the state or energy of the lone adatom in PBEsol (unconfirmed_state), the lone adatom in r²SCAN+rVV10 (unconfirmed_state), the lone adatom in RPBE (unconfirmed_state), the flat cluster of 2 in r²SCAN+rVV10 (unconfirmed_state) and the flat cluster in r²SCAN+rVV10 (unconfirmed_state).", "The clean slab is magnetic in PBEsol, r²SCAN+rVV10 and RPBE, which may be an artefact, and the energies there include whatever of that magnetism the metal quenches."]}, "run_times": ["relaxations with a learned potential, and not DFT, 3 runs (99 atoms): 1 to 18 s each on one shared H100.", "search for a cluster's structures on the learned potential PET-MAD-S v1.6.0 (99 atoms): 525 s on 8 vCPUs (Intel Xeon).", "search for a cluster's structures on the learned potential PET-OMat-S v1.0.0 (99 atoms): 230 s on 8 vCPUs (Intel Xeon).", "PBEsol points of a first look at a cluster, in the DFT code, 4 runs (99 atoms): 145 to 189 s each on 16 vCPUs (AMD EPYC).", "PBEsol points of a first look at a cluster (first steps chosen on PET-MAD-S v1.6.0, corrected to them), in the DFT code, 4 runs (99 atoms): 143 to 270 s each on 16 vCPUs (AMD EPYC, Intel Xeon).", "PBEsol points of a first look at a cluster (first steps chosen on PET-OMat-S v1.0.0, corrected to them), in the DFT code (99 atoms): 146 s on 16 vCPUs (AMD EPYC).", "PBEsol points that relax a cluster (first steps chosen on PET-MAD-S v1.6.0, corrected to them), in the DFT code (99 atoms): 202 s on 16 vCPUs (Intel Xeon).", "PBEsol points that relax a cluster (first steps chosen on PET-OMat-S v1.0.0, corrected to them), in the DFT code (99 atoms): 96 s on 16 vCPUs (AMD EPYC).", "PBEsol points that relax a cluster, in the DFT code (99 atoms): 183 s on 16 vCPUs (Intel Xeon).", "PBEsol points that relax a cluster, with the search for lower states (first steps chosen on PET-MAD-S v1.6.0, corrected to them), in the DFT code, 2 runs (99 atoms): 678 to 1,085 s each on 32 vCPUs (AMD EPYC, Intel Xeon).", "r²SCAN+rVV10 points that relax a cluster, with the search for lower states (first steps chosen on PET-MAD-S v1.6.0, corrected to them), in the DFT code (99 atoms): 1,825 s on 32 vCPUs (AMD EPYC 9755).", "RPBE points that relax a cluster, with the search for lower states (first steps chosen on PET-MAD-S v1.6.0, corrected to them), in the DFT code (99 atoms): 823 s on 32 vCPUs (Intel Xeon).", "PBEsol single points of a cluster lifted off its slab, with the search for lower states, in the DFT code (3 atoms): 63 s on 8 vCPUs (AMD EPYC 9755)."]}